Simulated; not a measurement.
{"reaction": "Hf(N(CH3)2)4 + Si(NH2)4 → Hf(N(CH3)2)3(NH2) + Si(NH2)3(N(CH3)2)", "site": "Si(NH2)4 stands for an amino group. The surface is silicon nitride.", "what": "Exchange. It breaks Hf–N and Si–N, and makes Hf–N and Si–N.", "about": "In area-selective deposition, unwanted growth often starts at a few sites or flaws of the surface that should stay bare. This is one first reaction at such a site, of a precursor, a fragment of one, an inhibitor, a co-reactant or a by-product. The second reactant is a small molecule that stands for one site of a surface, and its other groups only cap the bonds that would go on into the solid. It's free in the gas, so it lacks the solid's stiffness, crowding and neighbouring sites, and a cap that bends round and binds can set a value or a trend. Each molecule is taken as a monomer, though some dimerise, as many of Al's do. The entropies and rates are those of two free molecules, so they don't give a chance of sticking to a surface. The reaction was listed by rule, so the same pair may react faster in another way, and its molecules may never have been made. A complex may be held by a cap, and needn't be the lowest. Formulas show which atoms were joined at the start, and no multiple bonds.", "method": {"program": "PySCF 2.15.1, in Gaussian basis sets with density fitting. Elements beyond Kr have scalar-relativistic core potentials, and lighter ones no relativity.", "search": "The learned potential OrbMol-v2 searched each molecule's shapes, conformers and spins. It sought the path from random guesses with the bonds half made, and by drawing the free molecules together, and followed each saddle down on both sides. Isomers of one complex are taken to interconvert freely.", "structures": "The lowest few forms of each molecule and the lowest path's saddles were relaxed in ωB97X-D3(BJ), in def2-TZVP with def2-SVP on C and H. So were that path's intermediates, and the reactants' complex and the deepest one where the potential binds them by over 34 kJ/mol, in one whole spin. That functional also gave the harmonic vibrations (by finite differences), the dipoles, the Mayer bond orders and the Hirshfeld charges, whose free atoms are spherical, spin-restricted Hartree–Fock ones.", "energies": "Single points on those structures in def2-TZVPD, with no counterpoise correction. ωB97M-V is the main method, and each molecule has the spin that is lowest in it. Open shells are unrestricted, and so is a singlet saddle, pair's complex or molecule with a partly filled d shell, where ωB97X-D3(BJ) finds that lower. Those states were tested for stability only in that functional, from which the others start. The d⁰ molecules of Cr, Ru and Os were tested too, unless a doubt says otherwise, but are taken as open shells only where all four functionals prefer that by 8 kJ/mol or more, since exact exchange favours it. Other singlet molecules are restricted and untested. r²SCAN has no exact exchange, and usually puts barriers too low. Spin–orbit coupling is left out, but for the levels of free O, OH and halogen atoms, which are from separate first-order PBE0 runs in our DFT code.", "thermal_terms": "Ideal gases at 1 bar, of rigid rotors with unscaled harmonic vibrations, each in one conformer. The entropy of modes under about 100 cm⁻¹ is damped by Grimme's formula. All the methods share these terms."}, "known_errors": ["Against measurements on small molecules, ωB97M-V missed three of our five marks. Its reaction enthalpies are off by 7 kJ/mol on average (8%) in 27 cases with no transition metal, which passed, and by 20 (24%) in 14 with one, which missed. Its 16 rates of abstraction are off threefold on average, which passed. Its 12 other rates are off twentyfold, and their changes between like cases by 106%, which missed. The worst are its only two of transition metals: Ti(NMe2)4 with NH3 is ten million times too slow, for no known reason, and Fe(CO)4 with H2, which changes spin, 20,000 times too fast. Its 20 activation energies are off by 7 kJ/mol (42%), which missed. In that order CCSD(T), which lacks that Ti case, is off by 6%, 16%, elevenfold, eightfold and 21%. Four more cases have no calculated rate. Nearly all the rates are of silanes and germanes, and none is of Mo, W, Ru, Rh or Ir, nor of an exchange between centres, a silylation, an addition to an oxo or a transfer of O.", "In 47 random cases with a rate, most of them small, a separate search from other random starts gave one over ten times higher in 1 (2%), by 300,000 times, and over ten times lower in 2.", "DFT refines only the potential's lowest saddle for a stage, unless that fails. ", "No site's model was checked against a measurement on a surface. So a small difference between two sites may be chance."], "molecules": {"Hf(N(CH3)2)4": {"spin": "singlet", "reacting_bonds": ["Hf–N 2.05 Å, order 1.04"], "charges_e": ["Hf +0.70"], "dipole_D": 0.01, "symmetry_number": 2}, "Si(NH2)4": {"spin": "singlet", "reacting_bonds": ["Si–N 1.72 Å, order 1.18"], "charges_e": ["Si +0.46"], "dipole_D": 0.01, "symmetry_number": 4}, "Hf(N(CH3)2)3(NH2)": {"spin": "singlet", "reacting_bonds": ["Hf–N 2.07 Å, order 1.08"], "charges_e": ["Hf +0.71"], "dipole_D": 0.42, "symmetry_number": 1}, "Si(NH2)3(N(CH3)2)": {"spin": "singlet", "reacting_bonds": ["Si–N 1.72 Å, order 1.11"], "charges_e": ["Si +0.47"], "dipole_D": 0.53, "symmetry_number": 1}}, "reaction_enthalpy_at_298_K_kJ_mol": {"ωB97M-V": 5.4, "PW6B95-D3(BJ)": 7.8, "PBE0-D3(BJ)": 7.9, "r²SCAN-D4": 7.8, "range": "2.5 kJ/mol, of values near zero", "signs": "agree"}, "of_which_zero_point_kJ_mol": -1.0, "reaction_entropy_at_298_K_J_mol_K": 29.1, "ωB97M-V_reaction_free_energy_at_1_bar_kJ_mol": {"100 °C": -5.7, "200 °C": -9.1, "300 °C": -12.6, "400 °C": -16.2}, "paths": [{"whole_spin": "singlet", "tries": 296, "path": "The lowest found, which DFT didn't confirm whole, so it has no rate. A lower one may exist.", "stages": [{"no_saddle_in_DFT": "The potential has one between the reactants' complex and an intermediate with both the old and the new bonds. Its run crashed, or ran out of time or memory."}, {"no_saddle_in_DFT": "The potential has one between an intermediate with both the old and the new bonds and the products' complex. Its run crashed, or ran out of time or memory."}], "lowest_complexes_found": [{"what": "an intermediate with both the old and the new bonds", "enthalpy_over_the_free_reactants_at_298_K_kJ_mol": {"ωB97M-V": -79.4, "PW6B95-D3(BJ)": -83.4, "PBE0-D3(BJ)": -69.4, "r²SCAN-D4": -64.0, "range": "19.4 kJ/mol, 26% of their mean size", "signs": "agree"}, "entropy_at_298_K_J_mol_K": -237.6, "parting": ["Hf–N 2.33 Å, order 0.46", "Si–N 1.80 Å, order 0.99"], "forming": ["Hf–N 2.41 Å, order 0.39", "Si–N 2.00 Å, order 0.70"], "other_bonds_between_the_two": ["Hf–N 2.42 Å, order 0.39"], "charge_on_the_first_reactants_atoms_e": -0.06}]}], "run_times": ["search over shapes, conformers and spins, with the learned potential OrbMol-v2, 2 runs (31 to 37 atoms): 124 to 169 s each on 16 vCPUs (AMD EPYC).", "ωB97X-D3(BJ) relaxations and vibrations, and single points in four functionals, in PySCF, 2 runs (31 to 37 atoms): 3,778 to 4,979 s each on 16 vCPUs (AMD EPYC, Intel Xeon).", "search over shapes, conformers and spins, with the learned potential OrbMol-v2, 2 runs (13 to 19 atoms): 44 to 67 s each on 4 vCPUs (AMD EPYC).", "ωB97X-D3(BJ) relaxations and vibrations, and single points in four functionals, in PySCF, 2 runs (13 to 19 atoms): 249 to 591 s each on 8 vCPUs (AMD EPYC).", "search for a reaction's path, with the learned potential OrbMol-v2 (50 atoms): 5,740 s on 16 vCPUs (AMD EPYC).", "a saddle search in PySCF, with no result as it passed its time limit, 2 runs: 60,004 s each on 32 vCPUs (AMD EPYC).", "a saddle search in PySCF, with no result as it passed its time limit, 2 runs: 60,004 s each on 60 vCPUs (AMD EPYC).", "ωB97X-D3(BJ) relaxation of a complex, its vibrations, and single points in four functionals, in PySCF, 2 runs (50 atoms): 16,697 to 17,160 s each on 32 vCPUs (AMD EPYC, Intel Xeon).", "search for a reaction's path, with the learned potential OrbMol-v2 (50 atoms): 1,830 s on 32 vCPUs (Intel Xeon)."]}